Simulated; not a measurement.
{"material": "P6₃/mmc Pt₂B(10-10) on Pnma Sr₂Sn(001)", "family": "metals on semiconductors and insulators", "design": {"substrate": "Sr2Sn", "film": "Pt2B", "fit": 1}, "method": "One abrupt interface between two stoichiometric slabs in vacuum, at 0 K, with the film strained to the substrate. Indices are on the axes of each space group's standard setting. Each crystal was relaxed beforehand in r²SCAN+rVV10 in VASP. The learned potential PET-MAD ranked its faces and endings, and with D3 chose the arrangement, and but for magnetic metals and some other magnets set the film's thinning and inner displacements and each slab's far face, which DFT holds as they are. r²SCAN+rVV10 in our DFT code (PAW, 480 eV, dipole correction) relaxed up to 6 Å on each side of the interface, and the same atoms of each slab alone, for up to three pairs of endings. The values are those of the pair with the highest work of separation less the cost of its two cuts, which is the potential's less what the bare slabs gain in DFT. Band edges are those of the unstrained bulk crystals in HSE06, plus any spin–orbit shift from r²SCAN in VASP, lined up by the atoms' potentials in each slab's middle, and followed to the interface along any field there.", "check_against_measurements": {"summary": "The barriers were compared with published measurements on 249 pairs, whatever face was measured and with a pair's two barriers related by its measured gap, and were 0.45 eV off for electrons and 0.53 for holes (root mean square), with the largest misses on wide gaps. Their differences between two substrates under one metal beat predicting none, though for electrons only narrowly without the gaps of over 5 eV, but those between two metals on one substrate didn't: they were 0.44 eV off against 0.38, though 70% of those measured at 0.2 eV or more had the right sign. The works were compared with those of 62 pairs, mostly from liquid drops on ceramics or glass and then raised by 28% (the median by which the solid metals' calculated surface energies exceed their liquids' measured surface tensions), and were 0.76 J/m² too high on average, most of all on nitrides, SiC and diamond, and their differences were worse than predicting none (1.04 against 0.54 J/m²). The dipole is unchecked. Where two metals' barriers were calculated to differ by 0.65 eV or more, the measured difference was typically a third of that, so a ranking of metals is the calculation's, and may not hold in real contacts. The 25 electron barriers that were calculated at 0.6 eV or less, with 1.5 eV or more for holes, were 0.5 eV too low on average. About a fifth of the library was added after this comparison: most of its magnets, ordered alloys and semimetals, every crystal of over 24 atoms, and those with Pr, Nd or a noble gas. Eleven electron barriers with those metals, seven of them Cr's, were then 0.77 eV off, or 0.43 without Cr on BN, which was 2.2 eV too low. Three more were stopped unfinished.", "properties": {"electron barrier": {"bar": "missed, with an error in a change of substrate of 0.63 eV, against a bar of 0.40 and 1.31 for predicting no change", "least_change_taken_as_resolved": "0.65 eV"}, "hole barrier": {"bar": "missed, with an error in a change of substrate of 0.80 eV, against a bar of 0.40 and 1.71 for predicting no change", "least_change_taken_as_resolved": "0.8 eV"}}, "failed": {"a barrier's change between two metals on one substrate": "an error of 0.44 eV, against a bar of 0.40 and 0.38 for predicting no change", "work of separation": "an error in a change of 1.04 J/m², against a bar of 0.45 and 0.54 for predicting no change"}}, "known_limit": "Against measurements of liquid metals on crystals with a gap, this method's works of separation did worse than predicting no change. They are those of ideal, clean faces, and can be many times the measured ones, above all on diamond, SiC and nitrides.", "warnings": ["Nothing tests how far the two crystals would react in time, or whether this interface could be grown. Other faces, endings or oxygen contents can give very different values."], "caution": "Some of these results are doubtful; see the notes after them.", "substrate": {"formula": "Sr2Sn", "space_group": "Pnma", "lattice_lengths_A": [8.388, 5.35, 10.078], "face": "(001)", "cells_in_the_ending": 1, "outer_planes_before_relaxing": "Sr, Sn at 0.7 Å, Sr at 1.1 Å, Sr at 2.6 Å", "on_the_relaxed_bare_face": "each element's outermost atom lies at a depth of 0.0 Å for Sr and 0.7 Å for Sn", "hse06_gap_eV": 0.53, "r2scan_rvv10_gap_without_spin_orbit_coupling_eV": 0.47, "spin_orbit_coupling_included": true, "bare_ionisation_energy_eV": 2.68, "bare_electron_affinity_eV": 2.16}, "film": {"formula": "Pt2B", "space_group": "P6_3/mmc", "lattice_lengths_A": [2.923, 2.923, 10.326], "face": "(10-10)", "cells_in_the_ending": 1, "outer_planes_before_relaxing": "Pt₂B, Pt₂B at 0.8 Å, Pt₂B at 2.5 Å", "on_the_relaxed_bare_face": "each element's outermost atom lies at a depth of 0.0 Å for B and 0.1 Å for Pt", "note": "The lattice lengths are the unstrained crystal's, and the bare levels the strained film's.", "bare_work_function_eV": 5.31}, "fit": "3 cells of Pt₂B(10-10) on 2 of Sr₂Sn(001), with [1-210] along [100], in 89.8 Å² and 150 atoms; the film is strained by +3.6% and −4.3% in the plane and +0.8% along its normal", "values": {"electron_barrier_eV": 0.61, "hole_barrier_eV": -0.09, "work_of_separation_J_per_m2": 2.1, "shortest_distance_across_A": 2.68, "interface_dipole_eV": 2.54}, "standard_errors": {"electron_barrier_eV": 0.2, "hole_barrier_eV": 0.2, "interface_dipole_eV": 0.2}, "definitions": {"electron_barrier_eV": "The substrate's conduction edge less the Fermi level.", "hole_barrier_eV": "The Fermi level less the substrate's valence edge.", "work_of_separation_J_per_m2": "The energy to part the interface into two relaxed slabs, with the film still strained.", "shortest_distance_across_A": "The shortest distance between an atom of the substrate and one of the film.", "interface_dipole_eV": "How far joining raises the film's levels against the substrate's, from where a common vacuum level puts them.", "standard_errors": "Rough allowances for tied endings, a field in a slab, charge in r²SCAN's bands or a semimetal's gap on the k-mesh. They aren't statistical, and leave out the method's own error."}, "search": ["the learned potential PET-MAD, with D3's dispersion, relaxed 32 placings, and has a work of separation of 2.12 J/m² for this one", "Sr₂Sn ends, before relaxing and in one cell of its face, in Sr, Sn at 0.7 Å, Sr at 1.1 Å, Sr at 2.6 Å", "Pt₂B ends, before relaxing and in one cell of its face, in Pt₂B, Pt₂B at 0.8 Å, Pt₂B at 2.5 Å"], "other_endings": [], "bonding": "shortest distance across 2.68 Å (Pt–Sn, the film's atom first); contacts within 1.17 times their covalent radii and 0.7 Å of both atoms' shortest: Pt–Sn 6.7 per nm² at 2.68–3.22 Å, Pt–Sr 22.3 per nm² at 2.94–3.54 Å, B–Sr 3.3 per nm² at 2.96–3.15 Å", "structure": {"cell_A": [[0.0, 8.388, 0.0], [-10.701, 0.0, 0.0], [0.0, 0.0, 50.4]], "symbols": "Sr Sn Sr Sr Sn Sr Sr Sn Sr Sr Sn Sr Sr Sn Sr Sr Sn Sr Sr Sn Sr Sr Sn Sr Sr Sn Sr Sr Sn Sr Sr Sn Sr Sr Sn Sr Sr Sn Sr Sr Sn Sr Sr Sn Sr Sr Sn Sr Sr Sn Sr Sr Sn Sr Sr Sn Sr Sr Sn Sr Pt Pt B Pt Pt B Pt Pt B Pt Pt B Pt Pt B Pt Pt B Pt Pt B Pt Pt B Pt Pt B Pt Pt B Pt Pt B Pt Pt B Pt Pt B Pt Pt B Pt Pt B Pt Pt B Pt Pt B Pt Pt B Pt Pt B Pt Pt B Pt Pt B Pt Pt B Pt Pt B Pt Pt B Pt Pt B Pt Pt B Pt Pt B Pt Pt B Pt Pt B Pt Pt B", "substrate_atoms": 60, "positions_from_the_learned_potential_A": [[-1.34, 3.94, 7.04], [-4.01, 2.15, 7.78], [-4.02, 7.22, 7.75], [-1.34, 1.19, 9.45], [-1.34, 6.26, 9.67], [-4.01, 4.05, 10.52], [-4.01, 8.21, 11.89], [-1.34, 2.11, 12.64], [-1.34, 5.5, 12.97], [-4.01, 2.88, 14.46], [-4.01, 6.28, 14.79], [-1.34, 0.18, 15.54], [-1.34, 4.37, 16.93], [-4.01, 2.09, 17.67], [-4.01, 7.08, 18.01], [-1.34, 1.31, 19.49], [-1.34, 6.3, 19.83], [-4.01, 4.02, 20.58], [-4.01, 8.21, 21.97], [-1.34, 2.11, 22.71], [-1.34, 5.5, 23.05], [-4.01, 2.88, 24.53], [-4.01, 6.28, 24.87], [-1.34, 0.18, 25.61], [-1.33, 4.43, 26.83], [-3.96, 2.02, 27.6], [-4.2, 7.2, 28.55], [-1.45, 1.2, 29.67], [-1.28, 6.17, 29.6], [-3.52, 3.91, 30.53], [-6.69, 3.94, 7.04], [-9.36, 2.15, 7.78], [-9.37, 7.22, 7.75], [-6.69, 1.19, 9.45], [-6.69, 6.26, 9.67], [-9.36, 4.05, 10.52], [-9.36, 8.21, 11.89], [-6.69, 2.11, 12.64], [-6.69, 5.5, 12.97], [-9.36, 2.88, 14.46], [-9.36, 6.28, 14.79], [-6.69, 0.18, 15.54], [-6.69, 4.37, 16.93], [-9.36, 2.09, 17.67], [-9.36, 7.08, 18.01], [-6.69, 1.31, 19.49], [-6.69, 6.3, 19.83], [-9.36, 4.02, 20.58], [-9.36, 8.21, 21.97], [-6.69, 2.11, 22.71], [-6.69, 5.5, 23.05], [-9.36, 2.88, 24.53], [-9.36, 6.28, 24.87], [-6.69, 0.18, 25.61], [-6.73, 4.36, 26.87], [-9.26, 1.8, 27.53], [-9.02, 7.58, 29.59], [-6.48, 1.81, 29.77], [-6.55, 5.31, 30.14], [-9.59, 3.94, 29.97], [-3.35, 4.54, 43.06], [-6.27, 4.54, 43.06], [-10.16, 4.54, 42.93], [-0.91, 3.14, 42.48], [-8.71, 3.14, 42.49], [-4.81, 3.14, 43.36], [-3.31, 3.14, 40.59], [-6.28, 3.15, 40.59], [-10.15, 3.14, 40.74], [-0.84, 1.75, 39.8], [-8.74, 1.74, 39.8], [-4.79, 1.74, 39.89], [-3.35, 4.52, 38.14], [-6.23, 4.56, 38.14], [-10.14, 4.55, 38.12], [-0.88, 3.17, 37.22], [-8.7, 3.12, 37.23], [-4.79, 3.15, 37.24], [-3.35, 3.14, 35.5], [-6.18, 3.12, 35.56], [-10.09, 3.1, 35.56], [-0.9, 1.76, 34.79], [-8.67, 1.75, 34.69], [-4.74, 1.7, 34.72], [-2.83, 4.99, 33.2], [-5.54, 4.76, 32.8], [-9.58, 4.49, 32.86], [-0.47, 3.16, 32.32], [-7.84, 3.18, 32.33], [-4.03, 3.22, 33.37], [-3.35, 7.33, 43.06], [-6.27, 7.33, 43.06], [-10.16, 7.33, 42.93], [-0.91, 5.94, 42.48], [-8.71, 5.93, 42.49], [-4.81, 5.93, 43.36], [-3.31, 5.93, 40.59], [-6.28, 5.95, 40.59], [-10.15, 5.94, 40.74], [-0.84, 4.54, 39.8], [-8.74, 4.53, 39.8], [-4.79, 4.54, 39.89], [-3.35, 7.32, 38.14], [-6.23, 7.36, 38.14], [-10.14, 7.34, 38.12], [-0.88, 5.96, 37.22], [-8.7, 5.92, 37.23], [-4.79, 5.94, 37.24], [-3.3, 5.99, 35.71], [-6.18, 5.93, 35.54], [-10.09, 6.02, 35.56], [-0.68, 4.58, 34.72], [-8.59, 4.55, 34.76], [-4.71, 4.63, 34.74], [-2.83, 7.23, 31.57], [-5.68, 7.52, 31.46], [-9.49, 7.36, 32.74], [-0.32, 5.98, 32.13], [-8.08, 5.92, 32.23], [-4.35, 6.59, 33.01], [-3.35, 1.74, 43.06], [-6.27, 1.74, 43.06], [-10.16, 1.74, 42.93], [-0.91, 0.34, 42.48], [-8.71, 0.34, 42.49], [-4.81, 0.34, 43.36], [-3.31, 0.34, 40.59], [-6.28, 0.35, 40.59], [-10.15, 0.35, 40.74], [-0.84, 7.34, 39.8], [-8.74, 7.33, 39.8], [-4.79, 7.34, 39.89], [-3.35, 1.72, 38.14], [-6.23, 1.77, 38.14], [-10.14, 1.75, 38.12], [-0.88, 0.37, 37.22], [-8.7, 0.33, 37.23], [-4.79, 0.35, 37.24], [-3.35, 0.34, 35.54], [-6.14, 0.29, 35.47], [-10.14, 0.36, 35.53], [-0.85, 7.36, 34.7], [-8.64, 7.35, 34.7], [-4.72, 7.29, 34.54], [-2.78, 1.68, 32.63], [-5.52, 1.67, 32.79], [-9.48, 1.92, 32.59], [-0.21, 0.43, 32.28], [-7.98, 0.41, 32.2], [-4.12, 0.45, 31.71]], "relaxed_positions_A": [[-1.34, 3.94, 7.04], [-4.01, 2.15, 7.78], [-4.02, 7.22, 7.75], [-1.34, 1.19, 9.45], [-1.34, 6.26, 9.67], [-4.01, 4.05, 10.52], [-4.01, 8.21, 11.89], [-1.34, 2.11, 12.64], [-1.34, 5.5, 12.97], [-4.01, 2.88, 14.46], [-4.01, 6.28, 14.79], [-1.34, 0.18, 15.54], [-1.34, 4.37, 16.93], [-4.01, 2.09, 17.67], [-4.01, 7.08, 18.01], [-1.34, 1.31, 19.49], [-1.34, 6.3, 19.83], [-4.01, 4.02, 20.58], [-4.01, 8.21, 21.97], [-1.34, 2.11, 22.71], [-1.34, 5.5, 23.05], [-4.01, 2.88, 24.53], [-4.01, 6.28, 24.87], [-1.34, 0.18, 25.61], [-1.35, 4.43, 26.77], [-3.97, 2.07, 27.64], [-4.25, 7.21, 28.57], [-1.45, 1.17, 29.68], [-1.28, 6.17, 29.52], [-3.47, 3.88, 30.58], [-6.69, 3.94, 7.04], [-9.36, 2.15, 7.78], [-9.37, 7.22, 7.75], [-6.69, 1.19, 9.45], [-6.69, 6.26, 9.67], [-9.36, 4.05, 10.52], [-9.36, 8.21, 11.89], [-6.69, 2.11, 12.64], [-6.69, 5.5, 12.97], [-9.36, 2.88, 14.46], [-9.36, 6.28, 14.79], [-6.69, 0.18, 15.54], [-6.69, 4.37, 16.93], [-9.36, 2.09, 17.67], [-9.36, 7.08, 18.01], [-6.69, 1.31, 19.49], [-6.69, 6.3, 19.83], [-9.36, 4.02, 20.58], [-9.36, 8.21, 21.97], [-6.69, 2.11, 22.71], [-6.69, 5.5, 23.05], [-9.36, 2.88, 24.53], [-9.36, 6.28, 24.87], [-6.69, 0.18, 25.61], [-6.74, 4.37, 26.84], [-9.24, 1.77, 27.54], [-9.03, 7.57, 29.65], [-6.53, 1.8, 29.74], [-6.57, 5.22, 30.22], [-9.65, 3.91, 29.98], [-3.3, 4.54, 43.06], [-6.22, 4.54, 43.05], [-10.12, 4.54, 42.92], [-0.86, 3.14, 42.47], [-8.67, 3.14, 42.48], [-4.76, 3.14, 43.36], [-3.27, 3.14, 40.58], [-6.23, 3.15, 40.58], [-10.1, 3.14, 40.73], [-0.8, 1.75, 39.79], [-8.7, 1.74, 39.8], [-4.75, 1.74, 39.88], [-3.31, 4.52, 38.13], [-6.18, 4.56, 38.13], [-10.1, 4.55, 38.11], [-0.83, 3.16, 37.22], [-8.66, 3.12, 37.22], [-4.75, 3.15, 37.24], [-3.32, 3.14, 35.55], [-6.13, 3.12, 35.55], [-10.06, 3.11, 35.55], [-0.87, 1.75, 34.81], [-8.62, 1.76, 34.73], [-4.66, 1.7, 34.65], [-2.85, 5.02, 33.23], [-5.56, 4.77, 32.81], [-9.65, 4.55, 32.93], [-0.52, 3.18, 32.36], [-7.88, 3.21, 32.35], [-4.05, 3.21, 33.41], [-3.3, 7.33, 43.06], [-6.22, 7.33, 43.05], [-10.12, 7.33, 42.92], [-0.86, 5.94, 42.47], [-8.67, 5.93, 42.48], [-4.76, 5.93, 43.36], [-3.27, 5.93, 40.58], [-6.23, 5.95, 40.58], [-10.1, 5.94, 40.73], [-0.8, 4.54, 39.79], [-8.7, 4.53, 39.8], [-4.75, 4.54, 39.88], [-3.31, 7.32, 38.13], [-6.18, 7.36, 38.13], [-10.1, 7.34, 38.11], [-0.83, 5.96, 37.22], [-8.66, 5.92, 37.22], [-4.75, 5.94, 37.24], [-3.25, 6.0, 35.75], [-6.11, 5.92, 35.53], [-10.03, 6.01, 35.54], [-0.64, 4.58, 34.7], [-8.54, 4.55, 34.78], [-4.62, 4.63, 34.71], [-2.86, 7.21, 31.5], [-5.75, 7.51, 31.49], [-9.53, 7.39, 32.75], [-0.37, 6.01, 32.14], [-8.12, 5.94, 32.29], [-4.34, 6.64, 32.97], [-3.3, 1.74, 43.06], [-6.22, 1.74, 43.05], [-10.12, 1.74, 42.92], [-0.86, 0.34, 42.47], [-8.67, 0.34, 42.48], [-4.76, 0.34, 43.36], [-3.27, 0.34, 40.58], [-6.23, 0.35, 40.58], [-10.1, 0.34, 40.73], [-0.8, 7.34, 39.79], [-8.7, 7.33, 39.8], [-4.75, 7.34, 39.88], [-3.31, 1.72, 38.13], [-6.18, 1.77, 38.13], [-10.1, 1.75, 38.11], [-0.83, 0.37, 37.22], [-8.66, 0.33, 37.22], [-4.75, 0.35, 37.24], [-3.31, 0.32, 35.51], [-6.06, 0.29, 35.44], [-10.1, 0.36, 35.51], [-0.81, 7.35, 34.71], [-8.57, 7.37, 34.73], [-4.68, 7.29, 34.5], [-2.8, 1.6, 32.69], [-5.52, 1.7, 32.72], [-9.51, 1.93, 32.63], [-0.25, 0.46, 32.34], [-8.02, 0.45, 32.25], [-4.15, 0.43, 31.69]], "largest_force_eV_per_A": 0.038}, "notes_on_the_results": {"warnings": ["The Fermi level has reached r²SCAN's own valence band, whose carriers hold it back, so the barriers are less sure. The edges are read just behind the relaxed atoms.", "A negative barrier's size isn't reliable, since the edges were corrected after the charge had settled, and the k-mesh misses the band's extremum. It means that there is little or no barrier, and that the other is about the gap.", "The joined cell has rearranged, moving an atom of Sr in Sr₂Sn by 1.7 Å and an atom of Pt in Pt₂B by 1.6 Å, and another search could end elsewhere.", "Alone, the slab of Pt₂B has rearranged, moving an atom of B by 2.0 Å. Its bare levels are that slab's, and the work is measured against it."]}, "run_times": ["structure search with the learned potential PET-MAD and D3 (150 atoms): 344 s on 16 vCPUs (AMD EPYC).", "r²SCAN+rVV10 potentials and edges of a bulk crystal in our DFT code (12 atoms): 5 s on 16 vCPUs (AMD EPYC).", "HSE06 band edges of a bulk crystal in our DFT code (12 atoms): 15 s on 16 vCPUs (Intel Xeon).", "r²SCAN+rVV10 relaxation of a slab in our DFT code, 3 runs (60 to 150 atoms): 95 to 746 s each on 16 vCPUs (AMD EPYC, Intel Xeon).", "r²SCAN+rVV10 single point of a slab in our DFT code (150 atoms): 357 s on 60 vCPUs (AMD EPYC).", "r²SCAN+rVV10 single point of a slab in our DFT code, 2 runs (60 to 90 atoms): 119 to 173 s each on 16 vCPUs (Intel Xeon)."]}